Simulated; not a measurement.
{"reaction": "Ta(CH3)(NH2)2Cl2 + NH3 → Ta(NH2)3Cl2 + CH4", "what": "Protolysis in the gas: the NH2 of NH3 takes the place of CH3 on Ta, and that leaves with its H.", "about": "One reaction of two uncharged molecules in the gas. The first is a precursor for atomic layer or chemical vapour deposition, a fragment of one or the product of its earlier exchanges, and the other a co-reactant, etchant, by-product or radical that it may meet. Such reactions run where doses overlap, and are only analogues of those on a surface. The reaction was listed by rule, so the same pair may react faster in another way, and its molecules may never have been made. Each is taken as a monomer, though some, such as BH3 and many of Al's, dimerise. Formulas show which atoms are joined, and no multiple bonds.", "method": {"program": "PySCF 2.15.1, in Gaussian basis sets with density fitting. Elements beyond Kr have scalar-relativistic core potentials, and lighter ones no relativity.", "search": "The learned potential OrbMol-v2 searched each molecule's shapes, conformers and spins. It sought the path from random guesses with the bonds half made, and by drawing the free molecules together, and followed each saddle down on both sides. Isomers of one complex are taken to interconvert freely.", "structures": "The lowest few forms of each molecule and the lowest path's saddles were relaxed in ωB97X-D3(BJ), in def2-TZVP with def2-SVP on C and H. So were that path's intermediates, and the reactants' complex and the deepest one where the potential binds them by over 34 kJ/mol, in one whole spin. That functional also gave the harmonic vibrations (by finite differences), the dipoles, the Mayer bond orders and the Hirshfeld charges, whose free atoms are spherical, spin-restricted Hartree–Fock ones.", "energies": "Single points on those structures in def2-TZVPD, with no counterpoise correction. ωB97M-V is the main method, and each molecule has the spin that is lowest in it. Open shells are unrestricted, and so is a singlet saddle, pair's complex or molecule with a partly filled d shell, where ωB97X-D3(BJ) finds that lower. Those states were tested for stability only in that functional, from which the others start. The d⁰ molecules of Cr, Ru and Os were tested too, unless a doubt says otherwise, but are taken as open shells only where all four functionals prefer that by 8 kJ/mol or more, since exact exchange favours it. Other singlet molecules are restricted and untested. r²SCAN has no exact exchange, and usually puts barriers too low. Spin–orbit coupling is left out, but for the levels of free O, OH and halogen atoms, which are from separate first-order PBE0 runs in our DFT code.", "CCSD(T)": "On restricted Hartree–Fock orbitals with a frozen core, in def2-TZVPP, plus MP2's change on going to def2-QZVPP. It isn't extrapolated to a complete basis. Transition metals' outer s and p shells, and the d shells of Ga to Br and In to I, are correlated in these valence bases with no counterpoise correction, which overbinds their saddles and complexes (by up to 26 kJ/mol, or 39%, in a few tests in MP2).", "thermal_terms": "Ideal gases at 1 bar, of rigid rotors with unscaled harmonic vibrations, each in one conformer. The entropy of modes under about 100 cm⁻¹ is damped by Grimme's formula. All the methods share these terms.", "rates": "Transition-state theory from the free reactants over each saddle, with Eckart's tunnelling. That is in series with their meeting, as hard spheres 5 Å across, and with the products' parting, by detailed balance with such a meeting (or for a single product, with its falling apart at kT/h). They're forward rates, in the limit of high pressure, with any complex in a steady state. An error of 10 kJ/mol changes one eightfold at 300 °C. The shared entropies' error can be tenfold too, and isn't in the spread."}, "known_errors": ["Against measurements on small molecules, ωB97M-V missed three of our five marks. Its reaction enthalpies are off by 7 kJ/mol on average (8%) in 27 cases with no transition metal, which passed, and by 20 (24%) in 14 with one, which missed. Its 16 rates of abstraction are off threefold on average, which passed. Its 12 other rates are off twentyfold, and their changes between like cases by 106%, which missed. The worst are its only two of transition metals: Ti(NMe2)4 with NH3 is ten million times too slow, for no known reason, and Fe(CO)4 with H2, which changes spin, 20,000 times too fast. Its 20 activation energies are off by 7 kJ/mol (42%), which missed. In that order CCSD(T), which lacks that Ti case, is off by 6%, 16%, elevenfold, eightfold and 21%. Four more cases have no calculated rate. Nearly all the rates are of silanes and germanes, and none is of Mo, W, Ru, Rh or Ir, nor of an exchange between centres, a silylation, an addition to an oxo or a transfer of O.", "In 47 random cases with a rate, most of them small, a separate search from other random starts gave one over ten times higher in 1 (2%), by 300,000 times, and over ten times lower in 2.", "DFT refines only the potential's lowest saddle for a stage, unless that fails. "], "molecules": {"Ta(CH3)(NH2)2Cl2": {"spin": "singlet", "reacting_bonds": ["Ta–C 2.15 Å, order 1.08"], "charges_e": ["Ta +0.70"], "dipole_D": 0.95, "symmetry_number": 1}, "NH3": {"spin": "singlet", "reacting_bonds": ["H–N 1.01 Å, order 1.00"], "dipole_D": 1.7, "symmetry_number": 3}, "Ta(NH2)3Cl2": {"spin": "singlet", "reacting_bonds": ["Ta–N 1.99 Å, order 1.22"], "charges_e": ["Ta +0.71"], "dipole_D": 1.2, "symmetry_number": 2}, "CH4": {"spin": "singlet", "reacting_bonds": ["H–C 1.10 Å, order 1.00"], "dipole_D": 0.0, "symmetry_number": 12}}, "reaction_enthalpy_at_298_K_kJ_mol": {"ωB97M-V": -103.6, "PW6B95-D3(BJ)": -107.8, "PBE0-D3(BJ)": -104.4, "r²SCAN-D4": -109.4, "CCSD(T)": -105.0, "range": "5.8 kJ/mol, 5% of their mean size", "signs": "agree"}, "of_which_zero_point_kJ_mol": 2.9, "reaction_entropy_at_298_K_J_mol_K": -25.7, "ωB97M-V_reaction_free_energy_at_1_bar_kJ_mol": {"100 °C": -94.3, "200 °C": -92.1, "300 °C": -89.9, "400 °C": -87.8}, "paths": [{"whole_spin": "singlet", "tries": 208, "path": "The lowest found. A lower one may exist.", "stages": [{"saddle_between": "the reactants' complex and the products' complex, by descents on the potential, whose saddle is like this one", "imaginary_mode_cm-1": "1410i", "enthalpy_over_the_free_reactants_at_298_K_kJ_mol": {"ωB97M-V": 40.2, "PW6B95-D3(BJ)": 38.0, "PBE0-D3(BJ)": 27.9, "r²SCAN-D4": 24.1, "CCSD(T)": 36.8, "range": "16.1 kJ/mol, 48% of their mean size", "signs": "agree"}, "of_which_zero_point_kJ_mol": 2.1, "entropy_at_298_K_J_mol_K": -176.1, "parting": ["Ta–C 2.49 Å, order 0.48", "H–N 1.31 Å, order 0.41"], "forming": ["Ta–N 2.16 Å, order 0.71", "H–C 1.42 Å, order 0.44"], "other_bonds_between_the_two": ["Ta–H 2.09 Å, order 0.15"], "charge_on_the_first_reactants_atoms_e": -0.03, "structure_Å": "Ta 0.00 0.00 0.00; C -1.17 -0.48 -2.15; H -0.47 -1.24 -2.53; H -1.53 0.07 -3.04; H -2.06 -0.96 -1.72; Cl 2.10 0.00 -1.07; Cl -2.00 0.73 1.00; N 0.91 0.17 1.74; H 0.43 0.34 2.62; H 1.90 0.08 1.88; N -0.30 -1.94 0.08; H 0.01 -2.48 0.87; H -0.75 -2.53 -0.61; N -0.24 1.83 -1.12; H -0.93 2.51 -0.84; H 0.55 2.25 -1.59; H -0.75 0.82 -1.77"}], "lowest_complexes_found": [{"what": "the reactants' complex", "enthalpy_over_the_free_reactants_at_298_K_kJ_mol": {"ωB97M-V": -83.0, "PW6B95-D3(BJ)": -79.6, "PBE0-D3(BJ)": -81.4, "r²SCAN-D4": -80.7, "range": "3.4 kJ/mol, 4% of their mean size", "signs": "agree"}, "entropy_at_298_K_J_mol_K": -153.4, "parting": ["Ta–C 2.20 Å, order 1.01", "H–N 1.01 Å, order 0.96"], "forming": ["Ta–N 2.36 Å, order 0.42", "H–C 2.74 Å, order 0.00"], "charge_on_the_first_reactants_atoms_e": -0.25}]}], "rates": {"°C": [100, 200, 300, 400], "log10_rate_constant_cm3_per_molecule_and_s": {"ωB97M-V": [-20.6, -19.4, -18.6, -17.9], "PW6B95-D3(BJ)": [-20.3, -19.2, -18.4, -17.7], "PBE0-D3(BJ)": [-18.9, -18.1, -17.5, -17.0], "r²SCAN-D4": [-18.4, -17.6, -17.1, -16.7], "CCSD(T)": [-20.1, -19.0, -18.2, -17.6], "range": [2.2, 1.8, 1.5, 1.2]}, "ωB97M-V_log10_chance_per_collision": [-11.3, -10.2, -9.4, -8.8], "ωB97M-V_limited_at_300_°C_by": "a saddle", "ωB97M-V_tunnelling_factor_at_the_highest_saddle": [4.3, 2.3, 1.8, 1.5]}, "run_times": ["search over shapes, conformers and spins, with the learned potential OrbMol-v2, 4 runs (4 to 13 atoms): 9 to 55 s each on 4 vCPUs (AMD EPYC, Intel Xeon).", "ωB97X-D3(BJ) relaxations and vibrations, and single points in four functionals, in PySCF, 2 runs (12 to 13 atoms): 1,042 to 1,238 s each on 8 vCPUs (AMD EPYC, Intel Xeon).", "ωB97X-D3(BJ) relaxations and vibrations, and single points in four functionals, in PySCF, 2 runs (4 to 5 atoms): 15 to 16 s each on 4 vCPUs (AMD EPYC).", "search for a reaction's path, with the learned potential OrbMol-v2, 2 runs (17 atoms): 311 to 522 s each on 16 vCPUs (AMD EPYC, Intel Xeon).", "ωB97X-D3(BJ) saddle search and vibrations, and single points in four functionals, in PySCF (17 atoms): 1,442 s on 8 vCPUs (AMD EPYC).", "ωB97X-D3(BJ) relaxation of a complex, its vibrations, and single points in four functionals, in PySCF (17 atoms): 949 s on 8 vCPUs (AMD EPYC).", "CCSD(T) in a triple-zeta basis, and MP2 in that and a quadruple-zeta one, in PySCF (17 atoms): 4,202 s on 32 vCPUs (Intel Xeon).", "CCSD(T) in a triple-zeta basis, and MP2 in that and a quadruple-zeta one, in PySCF, 2 runs (12 to 13 atoms): 1,286 to 1,845 s each on 16 vCPUs (AMD EPYC).", "CCSD(T) in a triple-zeta basis, and MP2 in that and a quadruple-zeta one, in PySCF, 2 runs (4 to 5 atoms): 7 to 8 s each on 4 vCPUs (AMD EPYC)."]}